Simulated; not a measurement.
{"title": "Diffusion of Pt through HfB₂, as an interstitial", "series": ["Guests in HfB₂, between the sites", "Pt in conducting borides, oxides and phosphides, between the sites"], "method": "Plane-wave PAW DFT in our DFT code, in a neutral periodic cell of the ideal crystal, of fixed size, at 0 K, with no zero-point energy or spin–orbit coupling. The learned potentials PET-MAD-S 1.6 and PET-OMat-S 1.0 proposed starting structures, and give none of the values. r²SCAN relaxed them with quicker settings: a 2×2×2 k-mesh, a smearing of 0.2 eV, coarser grids, larger cores for a host's late metals, and plane waves that fade out around 390 eV. r²SCAN's energies are single points at those structures, on a 5×5×5 mesh (interpolated from a coarser one) with that cutoff at 570 eV and a search for lower electronic and magnetic states, and are extrapolated from a smearing of 0.1 eV to none. PBEsol, RPBE and optB86b-vdW gave single points on the coarse mesh, with spin only where r²SCAN has moments and with those structures stretched to each one's own lattice, and take r²SCAN's correction for the mesh.", "search": "As the barrier was high, each potential led a search of its own. In the one that is kept, the potential found 17 forms and tried 89 paths between them. Over both, r²SCAN made 69 relaxations, screened the saddles that could matter by single points, and made 62 climbing-image elastic bands, from bent starts. No saddle's vibrations were calculated. The search lets the guest push out a host atom that stays near, but adds no other defect to the ideal crystal. This is diffusion through the perfect lattice, while in a real film grain boundaries are often much faster.", "definitions": "The migration barrier is the highest saddle of the lowest path found on which the guest can travel without end, over the defect's lowest form. The highest saddle over the guest's own element is the solution energy plus the barrier. The guest comes from face-centred cubic Pt. A relaxation volume is by how much the defect would swell the crystal at a fixed shape (which the bulk modulus also assumes), and directions are on the conventional cell's three axes.", "known_errors": "Interstitials' barriers in compounds haven't been checked against measurements. In tests, a final mesh 1.6 times as dense moved 9 barriers by 0.01 eV on average (0.4% of their size, and 0.03 eV at most), and 21 vacancies' formation energies by 0.03 eV on average (1.4% of their size, and 0.13 eV at most). Cells of twice the size moved 14 barriers by 0.09 eV on average (3.0% of their size, and 0.39 eV at most), and 12 vacancies' formation energies by 0.07 eV on average (2.3% of their size, and 0.29 eV at most). VASP in our DFT code's place moved 7 barriers by 0.01 eV on average (0.3% of their size, and 0.02 eV at most), and 4 vacancies' formation energies by 0.01 eV on average (0.3% of their size, and 0.02 eV at most). The search can miss a lower path or form. Of 53 routes that a test searched again, twice as hard and with other potentials, 4 ended with a saddle or a resting form over 0.1 eV lower, and 2 with one that much higher, by up to 23% of the barrier. ", "host": {"name": "HfB₂", "structure": "AlB₂ type", "space_group": "P6/mmm (191)", "r²SCAN lattice constants, Å": [3.137, 3.137, 3.479], "r²SCAN bulk modulus, GPa": 258, "supercell": "192 sites, at least 12.55 Å from their images", "formation energy, eV per atom": {"r²SCAN": -1.07, "PBEsol": -1.08, "RPBE": -0.98, "optB86b-vdW": -1.04}, "r²SCAN mean Bader charges, e": {"Hf": 1.7, "B": -0.85}, "r²SCAN chemical potentials, in eV from the pure elements'": {"Hf-rich": {"Hf": 0.0, "B": -1.6}, "B-rich": {"Hf": -3.21, "B": 0.0}}}, "values": {"migration barrier, eV": {"r²SCAN": 4.69, "PBEsol": 4.46, "RPBE": 4.59, "optB86b-vdW": 4.51}, "solution energy, eV": {"r²SCAN": 8.11, "PBEsol": 8.32, "RPBE": 7.73, "optB86b-vdW": 8.07}, "highest saddle over the guest's own element, eV": {"r²SCAN": 12.79, "PBEsol": 12.78, "RPBE": 12.32, "optB86b-vdW": 12.58}, "directions": "That barrier is for travel within the (0 0 1) plane or any equivalent.", "migration barrier in all three dimensions (an upper bound), eV": {"r²SCAN": 4.93, "PBEsol": 4.73, "RPBE": 4.78, "optB86b-vdW": 4.76}, "with the guest never resting on a host atom's site": {"lowest such form over the lowest of all, eV": {"r²SCAN": 4.32, "PBEsol": 4.1, "RPBE": 4.22, "optB86b-vdW": 4.14}, "migration barrier from that form, eV": {"r²SCAN": 0.36, "PBEsol": 0.36, "RPBE": 0.37, "optB86b-vdW": 0.36}}, "agreement": "r²SCAN, PBEsol, RPBE and optB86b-vdW put the migration barrier from 4.46 to 4.69 eV, a spread of 5% of r²SCAN's value."}, "rates": {"about": "Each is log₁₀ of a rate in s⁻¹, as ν exp(−E/kT) with that functional's energy. ν is 1.4 THz, the frequency in a sine-shaped well of the limiting hop's r²SCAN height, length and mass. That leaves out the entropy and the number of equivalent hops, which can add two or more decades, and an error of 0.1 eV is 0.75 decades at 400 °C.", "one interstitial's passages over the highest saddle": {"100 °C": {"r²SCAN": -51.1, "PBEsol": -48.1, "RPBE": -49.8, "optB86b-vdW": -48.7}, "400 °C": {"r²SCAN": -22.9, "PBEsol": -21.3, "RPBE": -22.2, "optB86b-vdW": -21.6}, "800 °C": {"r²SCAN": -9.8, "PBEsol": -8.8, "RPBE": -9.4, "optB86b-vdW": -9.0}}}, "the lowest form, in r²SCAN": {"form": "The guest is on a site of B, 0.07 Å from its centre. Empty or shared site: B (1.7 Å from the guest). An atom of B (2.1 Å from the guest) lies off the sites, 1.45 Å from an atom of B. An atom of B (2.1 Å from the guest) lies off the sites, 1.45 Å from an atom of B.", "guest's nearest atoms' distances, Å": {"B": [2.05, 2.05, 2.06, 2.06], "Hf": [2.64, 2.64, 2.66, 2.66, 2.66, 2.66]}, "guest's moment, μB": 0.0, "relaxation volume, Å³": 30.5, "atoms around the guest (x y z from it, Å)": "B -0.72 1.92 0.00; B 0.73 1.92 0.00; B -1.76 -1.06 0.00; B 1.76 -1.06 0.00; Hf 0.00 -1.92 1.81; Hf 0.00 -1.92 -1.81; Hf 1.70 0.85 1.85; Hf 1.70 0.85 -1.85; Hf -1.70 0.85 1.85; Hf -1.70 0.85 -1.85; B 3.22 -0.08 0.00; B -3.22 -0.08 0.00; B -1.61 -2.80 0.00; B 1.61 -2.80 0.00; B -1.95 2.78 0.00; B 1.95 2.79 0.00; B 0.00 -0.06 3.48; B 0.00 -0.06 -3.48"}, "the highest saddle, in r²SCAN": {"on a hop in which": "the guest moves 2.05 Å", "guest's nearest atoms' distances, Å": {"B": [1.94, 2.23, 2.3, 2.31, 2.48], "Hf": [2.24, 2.33, 2.33]}, "guest's Bader charge, e": -1.12, "guest's Bader volume, Å³": 15.5, "guest's moment, μB": 0.0, "relaxation volume, Å³": 30.1, "atoms around the guest (x y z from it, Å)": "B -0.17 0.11 1.93; B -0.16 0.10 -2.22; Hf 1.91 -1.09 -0.45; B -0.14 -1.74 1.50; B 1.44 1.00 1.50; Hf -2.07 -0.98 -0.44; Hf -0.18 2.29 -0.44; B -1.72 1.00 1.48; B -0.13 -1.73 -2.14; B 1.44 1.00 -2.14; B -1.74 1.01 -2.16; B 1.46 -2.65 1.42; B 3.03 0.08 1.42; B -1.71 -2.63 1.41; B 1.43 2.81 1.41"}, "path": {"about": "Energies here are r²SCAN's with the quicker settings, over form A, which is the lowest with the final ones. These hops can be repeated without end, and each round advances the guest by 1.57 Å along [1 1 0] on average.", "forms": {"A": {"energy, eV": 0.0, "form": "The guest is on a site of B, 0.07 Å from its centre. Empty or shared site: B (1.7 Å from the guest). An atom of B (2.1 Å from the guest) lies off the sites, 1.45 Å from an atom of B. An atom of B (2.1 Å from the guest) lies off the sites, 1.45 Å from an atom of B."}, "B": {"energy, eV": 4.42, "form": "The guest lies off the sites, 1.41 Å from the nearest."}}, "hops": [{"from": "B", "to": "B", "in which": "the guest moves 2.05 Å", "top, eV": 4.76}]}, "run_times": ["r²SCAN relaxation of the perfect supercell, in our DFT code (192 atoms): 156 s on 16 vCPUs (AMD EPYC).", "r²SCAN single points at the full cutoff, on the fine mesh with a search for lower electronic states, and on the coarse mesh, in our DFT code, 5 runs (192 to 193 atoms): 55 to 59 s each on one H100.", "single points in PBEsol, RPBE, optB86b-vdW, in our DFT code, 2 runs (192 to 193 atoms): 18 to 46 s each on one H100.", "relaxations of a reference crystal or molecule in each functional, in our DFT code, 8 runs (1 to 36 atoms): 13 to 83 s each on 8 vCPUs (AMD EPYC, AMD EPYC 9755).", "a search for forms and paths with the learned potential PET-OMat-S 1.0, which only proposes structures (193 atoms): 6,821 s on 8 vCPUs (AMD EPYC).", "a stretch of the search for the lowest path, which is many r²SCAN relaxations and elastic bands, in our DFT code, 3 runs (193 atoms): 492 to 2,762 s each on one H100.", "a search for forms and paths with the learned potential PET-MAD-S 1.6, which only proposes structures (193 atoms): 8,847 s on 8 vCPUs (Intel Xeon)."]}